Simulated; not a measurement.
{"series": "Slip in hcp Zr", "what_changes": "the fault or slip", "about": "These values are gathered from the members' own records, and the series may have further members that aren't given here. A pair of members is compared in the methods that have both. The methods disagree on it if two put it in opposite orders, each by more than any stated margin, and it's otherwise too close to tell if one is within that margin. Signs are counted likewise. A percentage is null where the mean size is within the margin. Agreement between methods doesn't show that they're right.", "quantities": [{"quantity": "the highest energy on the straight path, in mJ/m²", "methods_and_checks": ["r²SCAN relaxed a member in the DFT code, with plane waves and PAW, and any other functional is a single point on that structure, scaled to its own volume but for HSE06 and TASK. The energy of slip hasn't been checked against measurements."], "members": [{"member": "slip by 1/3[-1 -1 2 3] on (1 1 -2 2)", "r2SCAN": 1043.0, "PBEsol": 1020.0, "RPBE": 960.0, "LDA": 1009.0}, {"member": "slip by 1/3[-1 2 -1 0] on (1 0 -1 0)", "r2SCAN": 239.0, "PBEsol": 191.0, "RPBE": 225.0, "LDA": 163.0}, {"member": "slip by 1/3[-1 2 -1 0] on (1 0 -1 1)", "r2SCAN": 693.0, "PBEsol": 638.0, "RPBE": 632.0, "LDA": 613.0}, {"member": "slip by 1/3[1 -1 0 0] on (0 0 0 1)", "r2SCAN": 356.0, "PBEsol": 254.0, "RPBE": 290.0, "LDA": 218.0}, {"member": "slip by 1/3[2 -1 -1 0] on (0 0 0 1)", "note": "The free path has a cusp or a jump between two of its points, so its true top may lie between them.", "r2SCAN": 483.0, "PBEsol": 449.0, "RPBE": 453.0, "LDA": 426.0}], "agreement": {"margin": 5.0, "all methods": {"on_each_member's_sign": {"agree": 5, "disagree": 0}, "on_each_pair's_order": {"agree": 10, "disagree": 0}}, "PBEsol against r2SCAN": {"on_each_member's_sign": {"agree": 5, "disagree": 0}, "on_each_pair's_order": {"agree": 10, "disagree": 0}, "mean_difference": -52.4, "mean_absolute_difference_as_percent_of_the_mean_size": 9.3, "mean_absolute_difference_in_changes_between_members_as_percent_of_their_mean_size": 9.2}, "RPBE against r2SCAN": {"on_each_member's_sign": {"agree": 5, "disagree": 0}, "on_each_pair's_order": {"agree": 10, "disagree": 0}, "mean_difference": -50.8, "mean_absolute_difference_as_percent_of_the_mean_size": 9.0, "mean_absolute_difference_in_changes_between_members_as_percent_of_their_mean_size": 8.9}, "LDA against r2SCAN": {"on_each_member's_sign": {"agree": 5, "disagree": 0}, "on_each_pair's_order": {"agree": 10, "disagree": 0}, "mean_difference": -77.0, "mean_absolute_difference_as_percent_of_the_mean_size": 13.7, "mean_absolute_difference_in_changes_between_members_as_percent_of_their_mean_size": 11.9}}}, {"quantity": "the highest energy on the path that relaxes sideways, in mJ/m²", "methods_and_checks": ["r²SCAN relaxed a member in the DFT code, with plane waves and PAW, and any other functional is a single point on that structure, scaled to its own volume but for HSE06 and TASK. The energy of slip hasn't been checked against measurements."], "members": [{"member": "slip by 1/3[-1 -1 2 3] on (1 1 -2 2)", "r2SCAN": 764.0, "PBEsol": 739.0, "RPBE": 705.0, "LDA": 722.0}, {"member": "slip by 1/3[-1 2 -1 0] on (1 0 -1 1)", "r2SCAN": 670.0, "PBEsol": 601.0, "RPBE": 606.0, "LDA": 570.0}, {"member": "slip by 1/3[2 -1 -1 0] on (0 0 0 1)", "note": "The free path has a cusp or a jump between two of its points, so its true top may lie between them.", "r2SCAN": 356.0, "PBEsol": 249.0, "RPBE": 288.0, "LDA": 211.0}], "agreement": {"margin": 5.0, "all methods": {"on_each_member's_sign": {"agree": 3, "disagree": 0}, "on_each_pair's_order": {"agree": 3, "disagree": 0}}, "PBEsol against r2SCAN": {"on_each_member's_sign": {"agree": 3, "disagree": 0}, "on_each_pair's_order": {"agree": 3, "disagree": 0}, "mean_difference": -67.0, "mean_absolute_difference_as_percent_of_the_mean_size": 11.2, "mean_absolute_difference_in_changes_between_members_as_percent_of_their_mean_size": 20.1}, "RPBE against r2SCAN": {"on_each_member's_sign": {"agree": 3, "disagree": 0}, "on_each_pair's_order": {"agree": 3, "disagree": 0}, "mean_difference": -63.7, "mean_absolute_difference_as_percent_of_the_mean_size": 10.7, "mean_absolute_difference_in_changes_between_members_as_percent_of_their_mean_size": 2.2}, "LDA against r2SCAN": {"on_each_member's_sign": {"agree": 3, "disagree": 0}, "on_each_pair's_order": {"agree": 3, "disagree": 0}, "mean_difference": -95.7, "mean_absolute_difference_as_percent_of_the_mean_size": 16.0, "mean_absolute_difference_in_changes_between_members_as_percent_of_their_mean_size": 25.2}}}]}